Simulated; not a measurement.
{"material": "Pnma GeS(001) on Fm-3m Cs₂GeF₆(110)", "family": "junctions of semiconductors and insulators", "design": {"substrate": "Cs2GeF6", "film": "GeS", "fit": 1}, "method": "One abrupt interface between two stoichiometric slabs in vacuum, at 0 K, with the film strained to the substrate. Indices are on the axes of each space group's standard setting. Each crystal was relaxed beforehand in r²SCAN+rVV10 in VASP. The learned potential PET-MAD ranked its faces and endings, and with D3 chose the arrangement, and but for magnetic metals and some other magnets set the film's thinning and inner displacements and each slab's far face, which DFT holds as they are. r²SCAN+rVV10 in our DFT code (PAW, 480 eV, dipole correction) relaxed up to 6 Å on each side of the interface, and the same atoms of each slab alone, for up to three pairs of endings. The values are those of the pair with the highest work of separation less the cost of its two cuts, which is the potential's less what the bare slabs gain in DFT. Band edges are those of the unstrained bulk crystals in HSE06, plus any spin–orbit shift from r²SCAN in VASP, lined up by the atoms' potentials in each slab's middle, and followed to the interface along any field there.", "check_against_measurements": {"summary": "The valence offsets were compared with published measurements on 103 pairs, whatever face was measured, and the conduction offsets on 40, many of them derived from measured gaps. They were 0.91 and 0.93 eV off (root mean square). Half of the valence offsets were within 0.38 eV, but 19 missed by over 1 eV, and the worst by 3.9 eV. Sorted afterwards, those with a face that is said to be made neutral by a partly filled plane, or with a warning of a field, did no better than predicting no change, and those with a gap of over 6 eV were about 1.2 eV off. The work and the dipole are unchecked. About a fifth of the library was added after this comparison: most of its magnets, ordered alloys and semimetals, every crystal of over 24 atoms, and those with Pr, Nd or a noble gas.", "properties": {"valence offset": {"bar": "missed, with a mean error in a change of 0.92 eV, against a bar of 0.35 and 1.76 for predicting no change", "least_change_taken_as_resolved": "0.95 eV"}, "conduction offset": {"bar": "missed, with a mean error in a change of 0.70 eV, against a bar of 0.35 and 1.42 for predicting no change", "least_change_taken_as_resolved": "0.95 eV"}}}, "known_limit": "Our DFT code often warns that a k-mesh, which is shifted off Γ, lacks the crystal's symmetry. For 107 bulk crystals with that warning, the HSE06 gaps were within 0.1 eV of VASP's. Its effect on the slabs is untested.", "warnings": ["Nothing tests how far the two crystals would react in time, or whether this interface could be grown. Other faces, endings or oxygen contents can give very different values."], "substrate": {"formula": "Cs2GeF6", "space_group": "Fm-3m", "lattice_lengths_A": [8.836, 8.836, 8.836], "face": "(110)", "cells_in_the_ending": 1, "outer_planes_before_relaxing": "F₂, Cs₂GeF₂ at 1.3 Å, F₂ at 2.6 Å", "on_the_relaxed_bare_face": "each element's outermost atom lies at a depth of 0.0 Å for F, 1.2 Å for Ge and 1.2 Å for Cs", "hse06_gap_eV": 8.79, "r2scan_rvv10_gap_without_spin_orbit_coupling_eV": 7.32, "spin_orbit_coupling_included": true, "bare_ionisation_energy_eV": 10.14, "bare_electron_affinity_eV": 1.34}, "film": {"formula": "GeS", "space_group": "Pnma", "lattice_lengths_A": [10.519, 3.602, 4.409], "face": "(001)", "cells_in_the_ending": 1, "outer_planes_before_relaxing": "Ge, S₂ at 1.6 Å, Ge at 2.2 Å", "on_the_relaxed_bare_face": "each element's outermost atom lies at a depth of 0.0 Å for Ge and 1.3 Å for S", "note": "The lattice lengths are the unstrained crystal's, and the bare levels the strained film's.", "hse06_gap_eV": 1.69, "r2scan_rvv10_gap_without_spin_orbit_coupling_eV": 1.3, "spin_orbit_coupling_included": true, "bare_ionisation_energy_eV": 5.12, "bare_electron_affinity_eV": 3.43}, "fit": "3 cells of GeS(001) on 2 of Cs₂GeF₆(110), with [110] along [1-1-2], in 110.4 Å² and 228 atoms; the film is strained by +0.1% and −3.0% in the plane and +1.0% along its normal", "values": {"valence_offset_eV": 5.27, "conduction_offset_eV": -1.84, "work_of_separation_J_per_m2": 0.14, "shortest_distance_across_A": 2.79, "interface_dipole_eV": 0.25, "alignment": "straddling (type I), with the lower conduction edge in GeS and the higher valence edge in GeS"}, "standard_errors": {}, "definitions": {"valence_offset_eV": "The film's valence edge less the substrate's.", "conduction_offset_eV": "The film's conduction edge less the substrate's.", "work_of_separation_J_per_m2": "The energy to part the interface into two relaxed slabs, with the film still strained.", "shortest_distance_across_A": "The shortest distance between an atom of the substrate and one of the film.", "interface_dipole_eV": "How far joining raises the film's levels against the substrate's, from where a common vacuum level puts them."}, "search": ["the learned potential PET-MAD, with D3's dispersion, relaxed 32 placings, and has a work of separation of 0.17 J/m² for this one", "Cs₂GeF₆ ends, before relaxing and in one cell of its face, in F₂, Cs₂GeF₂ at 1.3 Å, F₂ at 2.6 Å", "GeS ends, before relaxing and in one cell of its face, in Ge, S₂ at 1.6 Å, Ge at 2.2 Å"], "other_endings": [], "bonding": "shortest distance across 2.79 Å (Ge–F, the film's atom first); contacts within 1.17 times their covalent radii and 0.7 Å of both atoms' shortest: Ge–Cs 0.9 per nm² at 4.13 Å", "structure": {"cell_A": [[6.248, 8.836, 0.0], [-6.248, 8.836, 0.0], [0.0, 0.0, 56.0]], "symbols": "F F Cs Cs Ge F F F F F F Cs Cs Ge F F F F F F Cs Cs Ge F F F F F F Cs Cs Ge F F F F F F Cs Cs Ge F F F F F F Cs Cs Ge F F F F F F Cs Cs Ge F F F F F F Cs Cs Ge F F F F F F Cs Cs Ge F F F F F F Cs Cs Ge F F F F F F Cs Cs Ge F F F F F F Cs Cs Ge F F F F Ge S S Ge Ge S S Ge Ge S S Ge Ge S S Ge Ge S S Ge Ge S S Ge Ge S S Ge Ge S S Ge Ge S S Ge Ge S S Ge Ge S S Ge Ge S S Ge Ge S S Ge Ge S S Ge Ge S S Ge Ge S S Ge Ge S S Ge Ge S S Ge Ge S S Ge Ge S S Ge Ge S S Ge Ge S S Ge Ge S S Ge Ge S S Ge Ge S S Ge Ge S S Ge Ge S S Ge Ge S S Ge Ge S S Ge Ge S S Ge", "substrate_atoms": 108, "positions_from_the_learned_potential_A": [[1.8, 4.42, 6.71], [-1.8, 13.26, 6.71], [0.0, 6.55, 7.94], [0.0, 2.29, 7.93], [3.12, 4.42, 7.91], [-3.12, 11.45, 7.96], [3.12, 6.23, 7.96], [-1.85, 13.26, 9.23], [1.85, 4.42, 9.23], [-1.27, 8.84, 9.76], [-4.98, 8.84, 9.77], [-3.12, 11.06, 11.06], [3.13, 6.62, 11.06], [0.0, 0.0, 11.06], [-0.0, 7.03, 11.04], [-0.0, 1.81, 11.05], [-4.97, 8.84, 12.33], [-1.28, 8.84, 12.33], [1.84, 4.42, 12.89], [-1.84, 13.25, 12.89], [-0.0, 6.63, 14.18], [0.0, 2.21, 14.18], [3.12, 4.42, 14.18], [-3.12, 11.44, 14.18], [3.12, 6.23, 14.18], [-1.84, 13.25, 15.46], [1.84, 4.42, 15.46], [-1.28, 8.84, 16.02], [-4.97, 8.84, 16.02], [-3.12, 11.05, 17.3], [3.12, 6.63, 17.3], [0.0, 0.0, 17.3], [0.0, 7.02, 17.3], [-0.0, 1.81, 17.3], [-4.97, 8.84, 18.58], [-1.28, 8.84, 18.58], [1.84, 4.42, 19.14], [-1.84, 13.25, 19.14], [0.02, 6.66, 20.42], [-0.01, 2.21, 20.38], [3.12, 4.43, 20.42], [-3.12, 11.45, 20.44], [3.12, 6.23, 20.44], [-1.86, 13.26, 21.71], [1.86, 4.42, 21.72], [-1.25, 8.87, 22.34], [-4.98, 8.87, 22.29], [-3.1, 11.0, 23.47], [3.13, 6.71, 23.57], [6.19, 8.87, 23.55], [-0.0, 7.08, 23.64], [-0.07, 1.84, 23.48], [-5.03, 8.95, 24.84], [-1.25, 8.97, 24.88], [1.8, 13.26, 6.71], [-1.8, 4.42, 6.71], [0.0, 15.38, 7.94], [0.0, 11.13, 7.93], [-3.13, 4.42, 7.91], [3.12, 11.45, 7.96], [-3.13, 6.23, 7.96], [-1.85, 4.42, 9.23], [1.85, 13.25, 9.23], [4.98, 8.84, 9.76], [1.27, 8.84, 9.77], [3.12, 11.06, 11.06], [-3.12, 6.62, 11.06], [0.0, 8.84, 11.06], [-0.0, 15.87, 11.04], [-0.0, 10.64, 11.05], [1.28, 8.84, 12.33], [4.97, 8.84, 12.33], [1.84, 13.25, 12.89], [-1.84, 4.42, 12.89], [-0.0, 15.46, 14.18], [0.0, 11.05, 14.18], [-3.12, 4.42, 14.18], [3.12, 11.44, 14.18], [-3.12, 6.23, 14.18], [-1.84, 4.42, 15.46], [1.84, 13.25, 15.46], [4.97, 8.84, 16.02], [1.28, 8.84, 16.02], [3.12, 11.05, 17.3], [-3.12, 6.63, 17.3], [0.0, 8.84, 17.3], [-0.0, 15.86, 17.3], [-0.0, 10.65, 17.3], [1.28, 8.84, 18.58], [4.97, 8.84, 18.58], [1.84, 13.25, 19.14], [-1.84, 4.42, 19.14], [-0.01, 15.48, 20.39], [0.02, 11.03, 20.4], [-3.12, 4.42, 20.41], [3.12, 11.46, 20.45], [-3.12, 6.23, 20.41], [-1.86, 4.44, 21.71], [1.86, 13.27, 21.71], [4.94, 8.83, 22.23], [1.3, 8.84, 22.32], [3.11, 11.06, 23.63], [-3.12, 6.71, 23.36], [0.04, 8.89, 23.64], [0.0, 15.91, 23.56], [0.06, 10.69, 23.54], [1.35, 8.89, 24.86], [4.88, 8.88, 24.77], [-1.13, 14.16, 49.29], [4.9, 7.38, 48.03], [-0.71, 10.04, 47.97], [-5.62, 8.78, 47.49], [-1.43, 11.74, 46.39], [-4.85, 7.11, 45.92], [-3.35, 10.38, 45.75], [-0.52, 14.59, 45.19], [-2.57, 8.73, 44.17], [4.97, 7.43, 43.61], [-0.67, 10.07, 43.45], [-5.62, 8.78, 42.91], [-1.45, 11.72, 41.86], [-4.83, 7.13, 41.32], [-3.37, 10.37, 41.22], [-0.5, 14.61, 40.68], [-2.59, 8.72, 39.64], [4.96, 7.43, 39.09], [-0.67, 10.07, 39.0], [-5.62, 8.78, 38.46], [-1.45, 11.72, 37.41], [-4.83, 7.13, 36.87], [-3.37, 10.37, 36.77], [-0.5, 14.61, 36.23], [-2.59, 8.72, 35.18], [4.96, 7.43, 34.64], [-0.67, 10.07, 34.55], [-5.62, 8.78, 34.0], [-1.45, 11.72, 32.96], [-4.84, 7.12, 32.42], [-3.35, 10.38, 32.26], [-0.5, 14.61, 31.7], [-2.6, 8.71, 30.67], [4.98, 7.45, 30.13], [-0.7, 10.07, 29.92], [-5.6, 8.8, 29.48], [-1.48, 11.69, 28.31], [-4.92, 7.06, 28.0], [-3.44, 10.3, 27.71], [-3.19, 8.16, 26.64], [0.96, 11.22, 49.29], [0.73, 13.27, 48.03], [1.37, 7.1, 47.97], [-3.53, 5.84, 47.49], [0.65, 8.79, 46.39], [-2.77, 4.17, 45.92], [-1.27, 7.44, 45.75], [1.56, 11.65, 45.19], [-0.49, 5.78, 44.17], [0.8, 13.32, 43.61], [1.41, 7.12, 43.45], [-3.54, 5.83, 42.91], [0.63, 8.78, 41.86], [-2.75, 4.18, 41.32], [-1.29, 7.43, 41.22], [1.58, 11.67, 40.68], [-0.51, 5.78, 39.64], [0.79, 13.32, 39.09], [1.41, 7.12, 39.0], [-3.54, 5.83, 38.46], [0.63, 8.78, 37.41], [-2.75, 4.18, 36.87], [-1.29, 7.43, 36.77], [1.58, 11.67, 36.23], [-0.51, 5.78, 35.18], [0.79, 13.32, 34.64], [1.41, 7.12, 34.55], [-3.54, 5.83, 34.0], [0.63, 8.78, 32.96], [-2.76, 4.18, 32.42], [-1.27, 7.44, 32.24], [1.59, 11.66, 31.7], [-0.5, 5.77, 30.65], [0.8, 13.3, 30.13], [1.44, 7.13, 29.97], [-3.54, 5.82, 29.52], [0.62, 8.76, 28.35], [-2.79, 4.16, 27.89], [-1.33, 7.35, 28.01], [-1.08, 5.4, 26.65], [3.04, 8.27, 49.29], [2.82, 10.32, 48.03], [-2.79, 12.99, 47.97], [-1.45, 2.89, 47.49], [2.73, 5.85, 46.39], [-0.68, 1.22, 45.92], [0.81, 4.49, 45.75], [3.64, 8.7, 45.19], [1.6, 2.84, 44.17], [2.89, 10.38, 43.61], [-2.75, 13.02, 43.45], [-1.45, 2.89, 42.91], [2.72, 5.83, 41.86], [-0.67, 1.24, 41.32], [0.79, 4.48, 41.22], [3.66, 8.72, 40.68], [1.58, 2.83, 39.64], [2.87, 10.37, 39.09], [-2.75, 13.02, 39.0], [-1.45, 2.89, 38.46], [2.72, 5.83, 37.41], [-0.67, 1.24, 36.87], [0.79, 4.48, 36.77], [3.66, 8.72, 36.23], [1.58, 2.83, 35.18], [2.87, 10.37, 34.64], [-2.75, 13.02, 34.55], [-1.45, 2.89, 34.0], [2.72, 5.83, 32.96], [-0.67, 1.24, 32.42], [0.82, 4.48, 32.26], [3.67, 8.73, 31.7], [1.57, 2.82, 30.67], [2.89, 10.39, 30.12], [-2.76, 12.99, 29.9], [-1.43, 2.9, 29.47], [2.69, 5.84, 28.37], [-0.73, 1.2, 27.89], [0.73, 4.44, 27.9], [0.88, 2.39, 26.55]], "relaxed_positions_A": [[1.8, 4.42, 6.71], [-1.8, 13.26, 6.71], [0.0, 6.55, 7.94], [0.0, 2.29, 7.93], [3.12, 4.42, 7.91], [-3.12, 11.45, 7.96], [3.12, 6.23, 7.96], [-1.85, 13.26, 9.23], [1.85, 4.42, 9.23], [-1.27, 8.84, 9.76], [-4.98, 8.84, 9.77], [-3.12, 11.06, 11.06], [3.13, 6.62, 11.06], [0.0, 0.0, 11.06], [-0.0, 7.03, 11.04], [-0.0, 1.81, 11.05], [-4.97, 8.84, 12.33], [-1.28, 8.84, 12.33], [1.84, 4.42, 12.89], [-1.84, 13.25, 12.89], [0.0, 6.63, 14.18], [0.0, 2.21, 14.18], [3.12, 4.42, 14.18], [-3.12, 11.44, 14.18], [3.12, 6.23, 14.18], [-1.84, 13.25, 15.46], [1.84, 4.42, 15.46], [-1.28, 8.84, 16.02], [-4.97, 8.84, 16.02], [-3.12, 11.05, 17.3], [3.12, 6.63, 17.3], [0.0, 0.0, 17.3], [0.0, 7.02, 17.3], [0.0, 1.81, 17.3], [-4.97, 8.84, 18.58], [-1.28, 8.84, 18.58], [1.84, 4.42, 19.14], [-1.84, 13.25, 19.14], [0.02, 6.66, 20.45], [-0.01, 2.22, 20.4], [3.12, 4.42, 20.42], [-3.12, 11.45, 20.43], [3.12, 6.23, 20.43], [-1.85, 13.26, 21.71], [1.86, 4.42, 21.71], [-1.22, 8.89, 22.27], [-4.99, 8.88, 22.23], [-3.09, 11.0, 23.5], [3.13, 6.71, 23.6], [6.19, 8.88, 23.5], [0.03, 7.09, 23.54], [-0.06, 1.85, 23.42], [-5.01, 8.94, 24.76], [-1.23, 8.95, 24.8], [1.8, 13.26, 6.71], [-1.8, 4.42, 6.71], [0.0, 15.38, 7.94], [0.0, 11.13, 7.93], [-3.13, 4.42, 7.91], [3.12, 11.45, 7.96], [-3.13, 6.23, 7.96], [-1.85, 4.42, 9.23], [1.85, 13.25, 9.23], [4.98, 8.84, 9.76], [1.27, 8.84, 9.77], [3.12, 11.06, 11.06], [-3.12, 6.62, 11.06], [0.0, 8.84, 11.06], [-0.0, 15.87, 11.04], [-0.0, 10.64, 11.05], [1.28, 8.84, 12.33], [4.97, 8.84, 12.33], [1.84, 13.25, 12.89], [-1.84, 4.42, 12.89], [0.0, 15.46, 14.18], [0.0, 11.05, 14.18], [-3.12, 4.42, 14.18], [3.12, 11.44, 14.18], [-3.12, 6.23, 14.18], [-1.84, 4.42, 15.46], [1.84, 13.25, 15.46], [4.97, 8.84, 16.02], [1.28, 8.84, 16.02], [3.12, 11.05, 17.3], [-3.12, 6.63, 17.3], [0.0, 8.84, 17.3], [0.0, 15.86, 17.3], [0.0, 10.65, 17.3], [1.28, 8.84, 18.58], [4.97, 8.84, 18.58], [1.84, 13.25, 19.14], [-1.84, 4.42, 19.14], [-0.01, 15.48, 20.41], [0.02, 11.04, 20.43], [-3.12, 4.42, 20.42], [3.12, 11.46, 20.45], [-3.12, 6.23, 20.39], [-1.85, 4.45, 21.7], [1.86, 13.29, 21.71], [4.94, 8.84, 22.18], [1.34, 8.86, 22.27], [3.13, 11.1, 23.7], [-3.11, 6.76, 23.38], [0.07, 8.9, 23.57], [-0.0, 15.91, 23.48], [0.08, 10.7, 23.5], [1.37, 8.88, 24.8], [4.89, 8.89, 24.71], [-1.14, 14.15, 49.22], [4.89, 7.37, 47.96], [-0.72, 10.04, 47.9], [-5.63, 8.78, 47.42], [-1.44, 11.73, 46.32], [-4.86, 7.11, 45.85], [-3.36, 10.37, 45.68], [-0.53, 14.58, 45.12], [-2.58, 8.72, 44.1], [4.96, 7.42, 43.54], [-0.68, 10.06, 43.38], [-5.63, 8.77, 42.84], [-1.46, 11.71, 41.79], [-4.84, 7.12, 41.25], [-3.38, 10.37, 41.15], [-0.52, 14.61, 40.61], [-2.6, 8.71, 39.57], [4.95, 7.42, 39.02], [-0.68, 10.06, 38.93], [-5.63, 8.77, 38.38], [-1.46, 11.71, 37.34], [-4.84, 7.12, 36.79], [-3.38, 10.37, 36.7], [-0.52, 14.61, 36.16], [-2.6, 8.71, 35.11], [4.95, 7.42, 34.57], [-0.68, 10.06, 34.47], [-5.63, 8.77, 33.93], [-1.46, 11.71, 32.89], [-4.85, 7.11, 32.34], [-3.38, 10.36, 32.22], [-0.52, 14.6, 31.67], [-2.63, 8.69, 30.65], [4.95, 7.42, 30.09], [-0.68, 10.08, 29.96], [-5.63, 8.78, 29.48], [-1.47, 11.71, 28.38], [-4.94, 7.06, 27.94], [-3.48, 10.29, 27.84], [-3.18, 8.18, 26.71], [0.95, 11.21, 49.22], [0.72, 13.26, 47.96], [1.36, 7.09, 47.9], [-3.54, 5.83, 47.42], [0.64, 8.79, 46.32], [-2.78, 4.16, 45.85], [-1.28, 7.43, 45.68], [1.55, 11.64, 45.12], [-0.5, 5.77, 44.1], [0.79, 13.31, 43.54], [1.4, 7.12, 43.38], [-3.55, 5.82, 42.84], [0.62, 8.77, 41.79], [-2.76, 4.17, 41.25], [-1.3, 7.42, 41.15], [1.57, 11.66, 40.61], [-0.52, 5.77, 39.57], [0.78, 13.31, 39.02], [1.4, 7.12, 38.93], [-3.55, 5.82, 38.38], [0.62, 8.77, 37.34], [-2.76, 4.17, 36.79], [-1.3, 7.42, 36.7], [1.57, 11.66, 36.16], [-0.52, 5.77, 35.11], [0.78, 13.31, 34.57], [1.4, 7.12, 34.47], [-3.55, 5.82, 33.93], [0.62, 8.77, 32.89], [-2.77, 4.17, 32.35], [-1.29, 7.42, 32.21], [1.57, 11.64, 31.67], [-0.53, 5.75, 30.64], [0.77, 13.28, 30.08], [1.44, 7.13, 30.01], [-3.57, 5.81, 29.5], [0.62, 8.76, 28.4], [-2.8, 4.15, 27.85], [-1.36, 7.33, 28.09], [-1.07, 5.4, 26.71], [3.03, 8.26, 49.22], [2.8, 10.32, 47.96], [-2.8, 12.98, 47.9], [-1.46, 2.88, 47.42], [2.72, 5.84, 46.32], [-0.7, 1.22, 45.85], [0.8, 4.48, 45.68], [3.63, 8.69, 45.12], [1.58, 2.83, 44.1], [2.88, 10.37, 43.54], [-2.76, 13.01, 43.38], [-1.46, 2.88, 42.84], [2.71, 5.82, 41.79], [-0.68, 1.23, 41.25], [0.78, 4.47, 41.15], [3.65, 8.72, 40.61], [1.57, 2.82, 39.57], [2.86, 10.37, 39.02], [-2.76, 13.01, 38.93], [-1.46, 2.88, 38.38], [2.71, 5.82, 37.34], [-0.68, 1.23, 36.79], [0.78, 4.47, 36.7], [3.65, 8.72, 36.16], [1.57, 2.82, 35.11], [2.86, 10.37, 34.57], [-2.76, 13.01, 34.47], [-1.46, 2.88, 33.93], [2.71, 5.82, 32.89], [-0.68, 1.23, 32.35], [0.8, 4.47, 32.23], [3.65, 8.72, 31.67], [1.53, 2.79, 30.65], [2.86, 10.37, 30.07], [-2.75, 13.0, 29.97], [-1.47, 2.88, 29.46], [2.7, 5.84, 28.43], [-0.75, 1.19, 27.87], [0.7, 4.43, 28.0], [0.89, 2.41, 26.63]], "largest_force_eV_per_A": 0.035}, "run_times": ["structure search with the learned potential PET-MAD and D3 (228 atoms): 626 s on 16 vCPUs (AMD EPYC).", "r²SCAN+rVV10 potentials and edges of a bulk crystal in our DFT code, 2 runs (8 to 9 atoms): 5 to 6 s each on 16 vCPUs (AMD EPYC, Intel Xeon).", "HSE06 band edges of a bulk crystal in our DFT code, 2 runs (8 to 9 atoms): 6 to 7 s each on 16 vCPUs (AMD EPYC).", "r²SCAN+rVV10 relaxation of a slab in our DFT code, 3 runs (108 to 228 atoms): 89 to 1,133 s each on 16 vCPUs (AMD EPYC, Intel Xeon).", "r²SCAN+rVV10 single point of a slab in our DFT code, 3 runs (108 to 228 atoms): 83 to 266 s each on 16 vCPUs (Intel Xeon)."]}